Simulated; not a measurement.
{"title": "Ordered monolayers of R–PO(OH)₂ (R = phenyl) on bare Ru(0001)", "method": "Plane-wave PAW DFT in VASP 6.6.1, at 0 K with no vibrations. rev-vdW-DF2 relaxed the structures, and r²SCAN+rVV10, optB88-vdW and BEEF-vdW are single points on those. The three vdW-DFs use VASP's recommended PAW datasets at 500 eV, and r²SCAN+rVV10 harder ones at 600 eV. The single points have real-space projectors, a dipole correction and on a metal a finer mesh of k-points than the relaxations. Smearing is Gaussian, of 0.15 eV on a metal and otherwise 0.03, and energies are extrapolated to none. At each density, rigid molecules with extended chains were packed from random starts, the learned potential PET-MAD-S with D3 relaxed and varied the best of those, and DFT relaxed the lowest few. The free molecule is the lowest of up to four conformers, with its chain extended. A second search on the potential began from the lowest arrangements of the heads and their protons that it had found with ethyl tails. Further searches started with a ring lying flat on the face, and at each density also with an upright molecule beside it. That one was free to leave the face.", "known_errors": "This kind of calculation missed our marks against measured monolayers, each of which was compared at its measured density, or else at the one with the lowest energy per molecule. For 33 layers the change of work function was off by 0.5 to 0.6 eV (69 to 87%, by the functional), mostly too negative, which is about as poor as guessing one value. Only 8 of those were measured from a clean face, and there rev-vdW-DF2 was off by 0.4 eV (56%). The tilts of 22 were off by 23° (109%), mostly too large. The thicknesses of 13 were off by 18%, and the densities of 18 by 19%, both mostly too small. The energies are unchecked. A second, harder search of 55 random layers found a packing over 0.1 eV lower for 3 of them, by up to 0.3 eV (16%). It moved their changes of work function, which depend strongly on the packing, by about 0.14 eV (12%) on average, and by up to 1.6 eV. Finer k-points moved 16 layers' energies by at most 0.02 eV (0.3% on average). The layer is a perfect crystal with at most three molecules in its cell, on a flat face. So small a cell can space the heads unevenly, which overstates a layer's crowding. A real layer has disordered chains, domains and pinholes, and may rebuild the face, as thiolates do on Cu, Ag and Au by binding adatoms. The search started from the stated form of the head, with acidic protons free to move, so another form may be lower. No barrier to forming the layer, or to its falling apart, was calculated. The energies leave out the entropy that a gas loses on binding, and any solvent, so they don't by themselves say which density forms. ", "face": {"name": "bare Ru(0001)", "made": "The slab was cut from the bulk crystal, with 4 atomic layers. The lowest 2 are held at the bulk's places. It keeps the lattice constants of r²SCAN+rVV10, and was relaxed again in each layer's own cell."}, "molecule": {"formula": "C₆H₇O₃P", "smiles": "OP(=O)(O)c1ccccc1", "R": "phenyl"}, "equation": "R–PO(OH)₂ → RPO₃H* + ½ H₂", "notation": "* marks what is on the face, and a negative energy is downhill from the clean face and the gas. A tilt is from the face's normal, and the thickness runs from the clean face's highest atom to each molecule's highest, both other than H, and is averaged over the cell's molecules. The change of work function is that of the vacuum level over the face, against that under the slab.", "layers": [{"molecules_per_nm²": 4.54, "area_per_molecule_Å²": 22.0, "molecules_in_the_cell": 2, "k_points": "5×9", "energy_of_the_equation_per_molecule_eV": {"rev-vdW-DF2": -2.42, "r²SCAN+rVV10": -2.78, "optB88-vdW": -2.62, "BEEF-vdW": -1.67}, "energy_per_area_in_rev-vdW-DF2_eV_per_nm²": -11.0, "change_of_work_function_eV": {"rev-vdW-DF2": -2.79, "r²SCAN+rVV10": -2.78, "optB88-vdW": -2.74, "BEEF-vdW": -2.58}, "work_function_of_the_clean_slab_eV": {"rev-vdW-DF2": 5.34, "r²SCAN+rVV10": 5.16, "optB88-vdW": 5.32, "BEEF-vdW": 5.23}, "tilt_of_each_tail_degrees": [5, 4], "thickness_Å": 7.3, "each_molecule's_bonds_to_the_face_Å": ["O–Ru 2.18, O–Ru 2.21, O–Ru 2.34", "O–Ru 2.14, O–Ru 2.19, O–Ru 2.31"], "packings_relaxed_with_the_potential": 239, "DFT's_other_packings_above_it_eV_per_molecule": [0.09, 0.17]}, {"molecules_per_nm²": 3.97, "area_per_molecule_Å²": 25.2, "molecules_in_the_cell": 2, "k_points": "4×9", "energy_of_the_equation_per_molecule_eV": {"rev-vdW-DF2": -2.44, "r²SCAN+rVV10": -2.76, "optB88-vdW": -2.63, "BEEF-vdW": -1.78}, "energy_per_area_in_rev-vdW-DF2_eV_per_nm²": -9.7, "change_of_work_function_eV": {"rev-vdW-DF2": -2.68, "r²SCAN+rVV10": -2.66, "optB88-vdW": -2.62, "BEEF-vdW": -2.46}, "work_function_of_the_clean_slab_eV": {"rev-vdW-DF2": 5.34, "r²SCAN+rVV10": 5.17, "optB88-vdW": 5.32, "BEEF-vdW": 5.24}, "tilt_of_each_tail_degrees": [7, 4], "thickness_Å": 7.3, "each_molecule's_bonds_to_the_face_Å": ["O–Ru 2.15, O–Ru 2.18, O–Ru 2.34", "O–Ru 2.20, O–Ru 2.20, O–Ru 2.33"], "packings_relaxed_with_the_potential": 240, "DFT's_other_packings_above_it_eV_per_molecule": [0.03, 0.07, 0.11]}, {"molecules_per_nm²": 3.17, "area_per_molecule_Å²": 31.5, "molecules_in_the_cell": 2, "k_points": "4×8", "energy_of_the_equation_per_molecule_eV": {"rev-vdW-DF2": -2.88, "r²SCAN+rVV10": -3.28, "optB88-vdW": -2.83, "BEEF-vdW": -1.69}, "energy_per_area_in_rev-vdW-DF2_eV_per_nm²": -9.1, "change_of_work_function_eV": {"rev-vdW-DF2": -2.22, "r²SCAN+rVV10": -2.2, "optB88-vdW": -2.17, "BEEF-vdW": -2.0}, "work_function_of_the_clean_slab_eV": {"rev-vdW-DF2": 5.38, "r²SCAN+rVV10": 5.17, "optB88-vdW": 5.32, "BEEF-vdW": 5.24}, "tilt_of_each_tail_degrees": [91, 5], "thickness_Å": 5.7, "each_molecule's_bonds_to_the_face_Å": ["O–Ru 2.14, C–Ru 2.15, C–Ru 2.16, O–Ru 2.16, C–Ru 2.19, C–Ru 2.32, C–Ru 2.49, C–Ru 2.52, C–Ru 2.54, C–Ru 2.62, C–Ru 2.71", "O–Ru 2.13, O–Ru 2.18, O–Ru 2.31"], "packings_relaxed_with_the_potential": 193, "doubts": ["Some of these results are doubtful; see the notes after them."], "notes_on_the_results": {"doubts": ["A ring has leant over, and binds the metal through its own carbons, so its values are unlike an upright layer's, which in BEEF-vdW is often the lower."]}}], "between_the_densities": {"molecules_per_nm²_with_the_lowest_energy_per_molecule": {"rev-vdW-DF2": 3.17, "r²SCAN+rVV10": 3.17, "optB88-vdW": 3.17, "BEEF-vdW": 3.97}, "one_density_is_within_0.05_eV_of_the_lowest_in_every_method": false, "energy_of_each_added_molecule_eV": {"from 3.17 to 3.97 per nm²": {"rev-vdW-DF2": -0.7, "r²SCAN+rVV10": -0.7, "optB88-vdW": -1.8, "BEEF-vdW": -2.1}, "from 3.97 to 4.54 per nm²": {"rev-vdW-DF2": -2.3, "r²SCAN+rVV10": -2.9, "optB88-vdW": -2.6, "BEEF-vdW": -0.9}}, "note": "An added molecule's energy is a small difference between two layers, which magnifies their errors several times."}, "structure_of_one_layer": {"molecules_per_nm²": 4.54, "cell_Å": [[-9.44, 2.336, 0.0], [0.0, -4.671, 0.0], [0.0, 0.0, 36.0]], "atoms_Å": ["Ru -6.74 -0.78 1.00 held", "Ru -5.39 -1.56 3.13 held", "Ru -6.74 -0.78 5.27", "Ru -5.42 -1.57 7.33", "Ru -8.09 1.56 1.00 held", "Ru -6.74 0.78 3.13 held", "Ru -8.09 1.55 5.27", "Ru -6.76 0.77 7.33", "Ru -4.05 -0.78 1.00 held", "Ru -2.70 -1.56 3.13 held", "Ru -4.05 -0.78 5.29", "Ru -2.69 -1.55 7.34", "Ru -5.39 -3.11 1.00 held", "Ru -4.05 0.78 3.13 held", "Ru -5.39 -3.12 5.28", "Ru -4.04 0.78 7.35", "Ru -1.35 -0.78 1.00 held", "Ru 0.00 -1.56 3.13 held", "Ru -1.35 -0.78 5.28", "Ru 0.04 -1.56 7.33", "Ru -2.70 -3.11 1.00 held", "Ru -1.35 -3.89 3.13 held", "Ru -2.70 -3.11 5.29", "Ru -1.34 -3.89 7.33", "Ru 0.00 -3.11 1.00 held", "Ru -8.09 -1.56 3.13 held", "Ru 0.00 -3.12 5.27", "Ru -8.09 -1.56 7.28", "O -4.09 0.91 9.53", "P -5.36 1.56 10.05", "O -6.62 0.63 9.66", "O -5.66 2.97 9.53", "C -5.32 1.62 11.84", "C -4.47 2.56 12.46", "C -4.37 2.60 13.85", "C -5.11 1.71 14.63", "C -5.96 0.79 14.02", "C -6.06 0.74 12.63", "H -6.35 4.31 9.73", "H -3.89 3.26 11.84", "H -3.71 3.33 14.32", "H -5.03 1.74 15.72", "H -6.53 0.08 14.63", "H -6.72 0.01 12.16", "O -1.36 0.72 9.51", "P -1.12 -0.70 10.01", "O 0.10 -1.42 9.46", "O -2.45 -1.57 9.63", "C -1.01 -0.70 11.80", "C -0.15 -1.60 12.43", "C -0.05 -1.59 13.82", "C -0.80 -0.69 14.58", "C -1.66 0.20 13.95", "C -1.78 0.20 12.56", "H -2.26 -2.57 9.73", "H 0.43 -2.30 11.83", "H 0.61 -2.31 14.32", "H -0.71 -0.69 15.67", "H -2.25 0.92 14.53", "H -2.45 0.90 12.06"]}, "run_times": ["rev-vdW-DF2 relaxation of a molecule in VASP, with the learned potential PET-MAD-S choosing the steps, 2 runs (17 atoms): 363 to 450 s each on 32 vCPUs (AMD EPYC, Intel Xeon).", "single points of a molecule in VASP, in rev-vdW-DF2, optB88-vdW, BEEF-vdW (17 atoms): 207 s on 32 vCPUs (Intel Xeon).", "single points of a molecule in VASP, in r²SCAN+rVV10 (17 atoms): 248 s on 32 vCPUs (AMD EPYC).", "rev-vdW-DF2 relaxation of a molecule in VASP, with the learned potential PET-MAD-S choosing the steps (2 atoms): 160 s on 8 vCPUs (AMD EPYC).", "single points of a molecule in VASP, in rev-vdW-DF2, optB88-vdW, BEEF-vdW (2 atoms): 206 s on 8 vCPUs (AMD EPYC).", "single points of a molecule in VASP, in r²SCAN+rVV10 (2 atoms): 183 s on 8 vCPUs (AMD EPYC).", "search over packings with the learned potential PET-MAD-S and D3, 17 runs (52 to 72 atoms): 182 to 644 s each on 32 vCPUs (AMD EPYC, Intel Xeon).", "rev-vdW-DF2 relaxation in VASP, with the learned potential PET-MAD-S choosing the steps, 8 runs (60 to 72 atoms): 1,426 to 4,230 s each on 32 vCPUs (AMD EPYC, Intel Xeon).", "rev-vdW-DF2 relaxation in VASP, with the learned potential PET-MAD-S choosing the steps, 13 runs (20 to 40 atoms): 1,309 to 2,908 s each on 16 vCPUs (AMD EPYC, Intel Xeon).", "single points in VASP, in rev-vdW-DF2, optB88-vdW, BEEF-vdW, 6 runs (60 to 72 atoms): 4,128 to 5,824 s each on 32 vCPUs (AMD EPYC, Intel Xeon).", "single points in VASP, in rev-vdW-DF2, optB88-vdW, BEEF-vdW, 6 runs (28 to 40 atoms): 4,227 to 8,669 s each on 16 vCPUs (AMD EPYC).", "single points in VASP, in r²SCAN+rVV10, 6 runs (28 to 72 atoms): 3,681 to 13,445 s each on 32 vCPUs (AMD EPYC, Intel Xeon).", "single points in VASP, in rev-vdW-DF2, with spin, 3 runs (60 to 72 atoms): 963 to 1,554 s each on 32 vCPUs (AMD EPYC).", "search over packings with the learned potential PET-MAD-S and D3, 7 runs (32 to 36 atoms): 150 to 260 s each on 16 vCPUs (AMD EPYC, Intel Xeon)."]}